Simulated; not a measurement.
{"series": "Wet etching by F⁻, with no further water molecules: MO₂(OH)–OMO₂OH", "what_changes": "the element M", "about": "These values are gathered from the members' own records, and the series may have further members that aren't given here. A pair of members is compared in the methods that have both. The methods disagree on it if two put it in opposite orders, each by more than any stated margin, and it's otherwise too close to tell if one is within that margin. Signs are counted likewise. A percentage is null where the mean size is within the margin. Agreement between methods doesn't show that they're right.", "quantities": [{"quantity": "the free-energy barrier at 25 °C, in kJ/mol, as the largest rise from the separate reactants, their complex or an intermediate", "methods_and_checks": ["Each cluster is a free molecule, whose name gives the bond that breaks after a dash, or as atoms 1 and 2 of its SMILES, and one step's rate isn't a film's etch rate. The functionals' values are def2-TZVPD single points by PySCF 2.15.1, in SMD water unless another continuum is named, on B3LYP-D4's structures, which a learned potential proposed, and with B3LYP-D4's vibrations. Any CCSD(T) is Psi4 1.11's DLPNO, with MP2's correction to the basis limit and ωB97M-V's solvation. The separate reactants are the cluster alone, and the etchant with its waters, each at 1 mol/L but for water, which is pure. Every method's barrier is along the path whose top is the lowest found by ωB97M-V, though it may start from a minimum beside that path, and every method's highest free energy is on that same path, which needn't be the lowest by the other methods. These calculations missed their check against measurements. ωB97M-V's barriers are 13 kJ/mol (17%) off on average for molecules in water, and order 49 of 53 clearly different pairs rightly, but its differences are about as far off as the measured ones are large. Against films' etch rates it's 27 kJ/mol (30%) off for Si, Ge and their compounds, and 44 (54%) too low for metals' oxides. It orders only 24 of 35 clear pairs of films rightly, and wrongly makes nitride faster than silica in dilute HF, and Ge slower than Si in H₂O₂.", "A metal starts with at most four neighbours here, fewer than it has in many solids, and so may react far more easily than its film. Its levels include its uptake of water, which is taken to be fast, so they aren't like for like with a nonmetal's. It can take up only the case's own few waters, which it shares with any second metal, so it may still have too few.", "The continuum alone hydrates a small ion too weakly, so with few waters the separate reactants lie too high, by tens of kJ/mol where there are none, and the levels above them are too low. The barrier can still be much higher, with so little water to carry a proton or hydrate the group that leaves."], "members": [{"member": "MoO₂(OH)–OMoO₂OH", "note": "Binding first. Its record lists a doubt.", "ωB97M-V": 22.6, "PBE0-D3(BJ)": 19.2, "r²SCAN-D4": 19.5, "LC-ωPBE-D3(BJ)": 21.3, "ωB97M-V in C-PCM": 24.1}, {"member": "WO₂(OH)–OWO₂OH", "note": "Binding first.", "ωB97M-V": 30.9, "PBE0-D3(BJ)": 26.0, "r²SCAN-D4": 22.9, "LC-ωPBE-D3(BJ)": 31.5, "ωB97M-V in C-PCM": 31.3}], "agreement": {"margin": 4.0, "all methods": {"on_each_member's_sign": {"agree": 2, "disagree": 0}, "on_each_pair's_order": {"agree": 0, "disagree": 0, "too_close_to_tell": 1}}, "PBE0-D3(BJ) against ωB97M-V": {"on_each_member's_sign": {"agree": 2, "disagree": 0}, "on_each_pair's_order": {"agree": 1, "disagree": 0}, "mean_difference": -4.15, "mean_absolute_difference_as_percent_of_the_mean_size": 15.5, "mean_absolute_difference_in_changes_between_members_as_percent_of_their_mean_size": 18.1}, "r²SCAN-D4 against ωB97M-V": {"on_each_member's_sign": {"agree": 2, "disagree": 0}, "on_each_pair's_order": {"agree": 0, "disagree": 0, "too_close_to_tell": 1}, "mean_difference": -5.55, "mean_absolute_difference_as_percent_of_the_mean_size": 20.7, "mean_absolute_difference_in_changes_between_members_as_percent_of_their_mean_size": 59.0}, "LC-ωPBE-D3(BJ) against ωB97M-V": {"on_each_member's_sign": {"agree": 2, "disagree": 0}, "on_each_pair's_order": {"agree": 1, "disagree": 0}, "mean_difference": -0.35, "mean_absolute_difference_as_percent_of_the_mean_size": 3.6, "mean_absolute_difference_in_changes_between_members_as_percent_of_their_mean_size": 22.9}, "ωB97M-V in C-PCM against ωB97M-V": {"on_each_member's_sign": {"agree": 2, "disagree": 0}, "on_each_pair's_order": {"agree": 1, "disagree": 0}, "mean_difference": 0.95, "mean_absolute_difference_as_percent_of_the_mean_size": 3.6, "mean_absolute_difference_in_changes_between_members_as_percent_of_their_mean_size": 13.3}}}, {"quantity": "the path's highest free energy above the separate reactants at 25 °C, in kJ/mol", "methods_and_checks": ["Each cluster is a free molecule, whose name gives the bond that breaks after a dash, or as atoms 1 and 2 of its SMILES, and one step's rate isn't a film's etch rate. The functionals' values are def2-TZVPD single points by PySCF 2.15.1, in SMD water unless another continuum is named, on B3LYP-D4's structures, which a learned potential proposed, and with B3LYP-D4's vibrations. Any CCSD(T) is Psi4 1.11's DLPNO, with MP2's correction to the basis limit and ωB97M-V's solvation. The separate reactants are the cluster alone, and the etchant with its waters, each at 1 mol/L but for water, which is pure. Every method's barrier is along the path whose top is the lowest found by ωB97M-V, though it may start from a minimum beside that path, and every method's highest free energy is on that same path, which needn't be the lowest by the other methods. These calculations missed their check against measurements. ωB97M-V's barriers are 13 kJ/mol (17%) off on average for molecules in water, and order 49 of 53 clearly different pairs rightly, but its differences are about as far off as the measured ones are large. Against films' etch rates it's 27 kJ/mol (30%) off for Si, Ge and their compounds, and 44 (54%) too low for metals' oxides. It orders only 24 of 35 clear pairs of films rightly, and wrongly makes nitride faster than silica in dilute HF, and Ge slower than Si in H₂O₂.", "A metal starts with at most four neighbours here, fewer than it has in many solids, and so may react far more easily than its film. Its levels include its uptake of water, which is taken to be fast, so they aren't like for like with a nonmetal's. It can take up only the case's own few waters, which it shares with any second metal, so it may still have too few.", "The continuum alone hydrates a small ion too weakly, so with few waters the separate reactants lie too high, by tens of kJ/mol where there are none, and the levels above them are too low. The barrier can still be much higher, with so little water to carry a proton or hydrate the group that leaves."], "members": [{"member": "MoO₂(OH)–OMoO₂OH", "ωB97M-V": -72.9, "PBE0-D3(BJ)": -77.6, "r²SCAN-D4": -95.5, "LC-ωPBE-D3(BJ)": -66.4, "ωB97M-V in C-PCM": -96.2}, {"member": "WO₂(OH)–OWO₂OH", "ωB97M-V": -79.4, "PBE0-D3(BJ)": -83.6, "r²SCAN-D4": -99.3, "LC-ωPBE-D3(BJ)": -73.3, "ωB97M-V in C-PCM": -98.6}], "agreement": {"margin": 4.0, "all methods": {"on_each_member's_sign": {"agree": 2, "disagree": 0}, "on_each_pair's_order": {"agree": 0, "disagree": 0, "too_close_to_tell": 1}}, "PBE0-D3(BJ) against ωB97M-V": {"on_each_member's_sign": {"agree": 2, "disagree": 0}, "on_each_pair's_order": {"agree": 1, "disagree": 0}, "mean_difference": -4.45, "mean_absolute_difference_as_percent_of_the_mean_size": 5.8, "mean_absolute_difference_in_changes_between_members_as_percent_of_their_mean_size": 7.7}, "r²SCAN-D4 against ωB97M-V": {"on_each_member's_sign": {"agree": 2, "disagree": 0}, "on_each_pair's_order": {"agree": 0, "disagree": 0, "too_close_to_tell": 1}, "mean_difference": -21.2, "mean_absolute_difference_as_percent_of_the_mean_size": 27.9, "mean_absolute_difference_in_changes_between_members_as_percent_of_their_mean_size": 41.5}, "LC-ωPBE-D3(BJ) against ωB97M-V": {"on_each_member's_sign": {"agree": 2, "disagree": 0}, "on_each_pair's_order": {"agree": 1, "disagree": 0}, "mean_difference": 6.3, "mean_absolute_difference_as_percent_of_the_mean_size": 8.3, "mean_absolute_difference_in_changes_between_members_as_percent_of_their_mean_size": 6.2}, "ωB97M-V in C-PCM against ωB97M-V": {"on_each_member's_sign": {"agree": 2, "disagree": 0}, "on_each_pair's_order": {"agree": 0, "disagree": 0, "too_close_to_tell": 1}, "mean_difference": -21.2, "mean_absolute_difference_as_percent_of_the_mean_size": 27.9, "mean_absolute_difference_in_changes_between_members_as_percent_of_their_mean_size": 63.1}}}]}